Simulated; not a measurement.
{"formula": "AuIBr", "space_group": "P-1", "property": "Bader charges", "method": {"name": "r²SCAN+rVV10, with Bader's analysis of the density", "program": "our DFT code", "known_error": "In our tests on over 100 crystals, our DFT code's and VASP's mean charges of an element differed by 0.01 e in the median, and by about 0.3 e at most, in perchlorates, where our DFT code's match a calculation with all the electrons."}, "notes": ["A Bader charge is not an oxidation state: in a salt it's usually smaller, and in an alloy it also counts how the atoms share the space.", "Our own script averages the atoms' charges, and gives any maximum of the density on a bond between two like atoms of a non-metal or metalloid to those atoms.", "Electrons between the atoms, as in an electride, count as an atom's unless the density has a maximum there.", "The values leave out spin–orbit coupling."], "caution": "The crystal's structure or ground state is in some doubt; see the notes after the results.", "structure": {"cell": {"a": 4.333, "b": 6.595, "c": 6.879, "alpha": 81.84, "beta": 84.08, "gamma": 76.37}, "sites": [["Au", "2i", 0.256, 0.0058, 0.2475], ["I", "2i", 0.2731, 0.2793, 0.9253], ["Br", "2i", 0.2209, 0.7493, 0.5635]], "relaxed_in": "r²SCAN+rVV10", "starting_structure": "a guess, made by putting other elements into another crystal's structure, and relaxing or resizing it with learned potentials"}, "values": {"mean_charges_e": {"Au": 0.26, "I": 0.04, "Br": -0.3}, "mean_basin_volumes_Å3": {"Au": 23.5, "I": 37.6, "Br": 33.2}}, "ground_state": {"method": "r²SCAN+rVV10", "program": "our DFT code", "energy_above_hull_meV_per_atom": 30, "magnetic_order": "none"}, "notes_on_the_results": {"notes": ["The remaining notes are on the crystal's structure and ground state.", "In our runs, under 1% of the halogen-rich crystals that began from a measured structure were metals without moments. So the real crystal may distort, split its valences or take moments, and have a gap, though HSE06 seldom opened one in such a metal's own structure."]}, "run_times": {"this_property": ["Our DFT code, r²SCAN+rVV10 single point with Bader charges (6 atoms, 540 k-points): 25 s on 16 vCPUs (Intel Xeon)."]}}